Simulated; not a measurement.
{"material": "Pm-3m SmRh(110) on Fm-3m SrO(100)", "family": "metals on semiconductors and insulators", "design": {"substrate": "SrO", "film": "SmRh", "fit": 1}, "method": "One abrupt interface between two stoichiometric slabs in vacuum, at 0 K, with the film strained to the substrate. The bulk runs that line the slabs up are on that build too, but HSE06's edges are from an earlier one, and keep the places that they have there against the middle of r²SCAN+rVV10's gap. Indices are on the axes of each space group's standard setting. Each crystal was relaxed beforehand in r²SCAN+rVV10 in VASP. The learned potential PET-MAD ranked its faces and endings, and with D3 chose the arrangement, and but for magnetic metals and some other magnets set the film's thinning and inner displacements and each slab's far face, which DFT holds as they are. On earlier builds of our DFT code (PAW, 480 eV, dipole correction), r²SCAN+rVV10 first relaxed up to 6 Å on each side of the interface, and the same atoms of each slab alone, for up to three pairs of endings. The values are those of the pair with the highest work of separation less the cost of its two cuts, which is the potential's less what the bare slabs gain in DFT. Band edges are those of the unstrained bulk crystals in HSE06, plus any spin–orbit shift, lined up by the atoms' potentials in each slab's middle, and followed to the interface along any field there. The spin–orbit shifts of SrO are from r²SCAN in VASP.", "check_against_measurements": {"summary": "The barriers were compared with published measurements on 249 pairs, whatever face was measured and with a pair's two barriers related by its measured gap, and were 0.45 eV off for electrons and 0.53 for holes (root mean square), with the largest misses on wide gaps. Their differences between two substrates under one metal beat predicting none, though for electrons only narrowly without the gaps of over 5 eV, but those between two metals on one substrate didn't: they were 0.44 eV off against 0.38, though 70% of those measured at 0.2 eV or more had the right sign. The works were compared with those of 62 pairs, mostly from liquid drops on ceramics or glass and then raised by 28% (the median by which the solid metals' calculated surface energies exceed their liquids' measured surface tensions), and were 0.76 J/m² too high on average, most of all on nitrides, SiC and diamond, and their differences were worse than predicting none (1.04 against 0.54 J/m²). The dipole is unchecked. Where two metals' barriers were calculated to differ by 0.65 eV or more, the measured difference was typically a third of that, so a ranking of metals is the calculation's, and may not hold in real contacts. The 25 electron barriers that were calculated at 0.6 eV or less, with 1.5 eV or more for holes, were 0.5 eV too low on average. About a fifth of the library was added after this comparison: most of its magnets, ordered alloys and semimetals, every crystal of over 24 atoms, and those with Pr, Nd or a noble gas. Eleven electron barriers with those metals, seven of them Cr's, were then 0.77 eV off, or 0.43 without Cr on BN, which was 2.2 eV too low. Three more were stopped unfinished.", "properties": {"electron barrier": {"bar": "missed, with an error in a change of substrate of 0.63 eV, against a bar of 0.40 and 1.31 for predicting no change", "least_change_taken_as_resolved": "0.65 eV"}, "hole barrier": {"bar": "missed, with an error in a change of substrate of 0.80 eV, against a bar of 0.40 and 1.71 for predicting no change", "least_change_taken_as_resolved": "0.8 eV"}}, "failed": {"a barrier's change between two metals on one substrate": "an error of 0.44 eV, against a bar of 0.40 and 0.38 for predicting no change", "work of separation": "an error in a change of 1.04 J/m², against a bar of 0.45 and 0.54 for predicting no change"}}, "known_limit": "Against measurements of liquid metals on crystals with a gap, this method's works of separation did worse than predicting no change. They are those of ideal, clean faces, and can be many times the measured ones, above all on diamond, SiC and nitrides. Our DFT code often warns that a k-mesh, which is shifted off Γ, lacks the crystal's symmetry. For 107 bulk crystals with that warning, the HSE06 gaps were within 0.1 eV of VASP's. Its effect on the slabs is untested.", "warnings": ["Nothing tests how far the two crystals would react in time, or whether this interface could be grown. Other faces, endings or oxygen contents can give very different values."], "caution": "Some of these results are doubtful; see the notes after them.", "substrate": {"formula": "SrO", "space_group": "Fm-3m", "lattice_lengths_A": [5.149, 5.149, 5.149], "face": "(100)", "cells_in_the_ending": 1, "outer_planes_before_relaxing": "SrO, SrO at 2.6 Å", "on_the_relaxed_bare_face": "each element's outermost atom lies at a depth of 0.0 Å for Sr and 0.1 Å for O", "hse06_gap_eV": 4.77, "r2scan_rvv10_gap_without_spin_orbit_coupling_eV": 3.75, "spin_orbit_coupling_included": true, "bare_ionisation_energy_eV": 4.79, "bare_electron_affinity_eV": 0.01}, "film": {"formula": "SmRh", "space_group": "Pm-3m", "lattice_lengths_A": [3.468, 3.468, 3.468], "face": "(110)", "cells_in_the_ending": 1, "outer_planes_before_relaxing": "SmRh, SmRh at 2.5 Å", "on_the_relaxed_bare_face": "each element's outermost atom lies at a depth of 0.0 Å for Sm and 0.2 Å for Rh", "note": "The lattice lengths are the unstrained crystal's, and the bare levels the strained film's.", "bare_work_function_eV": 3.55}, "fit": "3 cells of SmRh(110) on 4 of SrO(100), with [1-10] along [001], in 53.0 Å² and 86 atoms; the film is strained by +5.0% and −1.0% in the plane and −1.8% along its normal", "values": {"electron_barrier_eV": 1.35, "hole_barrier_eV": 3.43, "work_of_separation_J_per_m2": 0.85, "shortest_distance_across_A": 2.45, "interface_dipole_eV": 2.19}, "standard_errors": {}, "definitions": {"electron_barrier_eV": "The substrate's conduction edge less the Fermi level.", "hole_barrier_eV": "The Fermi level less the substrate's valence edge.", "work_of_separation_J_per_m2": "The energy to part the interface into two relaxed slabs, with the film still strained.", "shortest_distance_across_A": "The shortest distance between an atom of the substrate and one of the film.", "interface_dipole_eV": "How far joining raises the film's levels against the substrate's, from where a common vacuum level puts them."}, "search": ["the learned potential PET-MAD, with D3's dispersion, relaxed 32 placings, and has a work of separation of 1.00 J/m² for this one", "SrO ends, before relaxing and in one cell of its face, in SrO, SrO at 2.6 Å", "SmRh ends, before relaxing and in one cell of its face, in SmRh, SmRh at 2.5 Å", "the potential has no spin, and was given Y in place of Sm"], "other_endings": [], "bonding": "shortest distance across 2.45 Å (Sm–O, the film's atom first); contacts within 1.17 times their covalent radii and 0.7 Å of both atoms' shortest: Sm–O 3.8 per nm² at 2.45 Å, Rh–Sr 5.7 per nm² at 3.20–3.62 Å, Sm–Sr 1.9 per nm² at 3.37 Å", "structure": {"cell_A": [[3.641, 3.641, 0.0], [-7.282, 7.282, 0.0], [0.0, 0.0, 40.96]], "symbols": "Sr O Sr O Sr O Sr O Sr O Sr O Sr O Sr O Sr O Sr O Sr O Sr O Sr O Sr O Sr O Sr O Sr O Sr O Sr O Sr O Sr O Sr O Sr O Sr O Sr O Sr O Sr O Sr O Sm Rh Sm Rh Sm Rh Sm Rh Sm Rh Sm Rh Sm Rh Sm Rh Sm Rh Sm Rh Sm Rh Sm Rh Sm Rh Sm Rh Sm Rh", "substrate_atoms": 56, "positions_from_the_learned_potential_A": [[-0.0, 7.28, 6.69], [-1.82, 5.46, 6.76], [-1.82, 5.46, 9.24], [-0.0, 7.28, 9.24], [-3.64, 3.64, 11.82], [-1.82, 5.46, 11.82], [-1.82, 5.46, 14.39], [-3.64, 3.64, 14.39], [-3.64, 3.64, 16.97], [-1.82, 5.46, 16.97], [-1.82, 5.46, 19.52], [-3.64, 3.64, 19.52], [-3.63, 3.64, 21.97], [-1.81, 5.47, 21.94], [-3.64, 7.28, 6.69], [-1.82, 9.1, 6.76], [-5.46, 5.46, 9.24], [-3.64, 7.28, 9.24], [-3.64, 7.28, 11.82], [-1.82, 9.1, 11.82], [-1.82, 9.1, 14.39], [-3.64, 7.28, 14.39], [-3.64, 7.28, 16.97], [-5.46, 5.46, 16.97], [-1.83, 9.1, 19.51], [-3.64, 7.27, 19.57], [-3.65, 7.27, 22.27], [-1.76, 8.99, 22.51], [3.64, 3.64, 6.69], [-5.46, 9.1, 6.76], [1.82, 1.82, 9.24], [3.64, 3.64, 9.24], [0.0, 0.0, 11.82], [-5.46, 9.1, 11.82], [-5.46, 9.1, 14.39], [0.0, 0.0, 14.39], [0.0, 0.0, 16.97], [-5.46, 9.1, 16.97], [1.83, 1.83, 19.54], [-7.27, 7.29, 19.62], [-7.25, 7.31, 22.13], [-5.43, 9.13, 21.91], [-0.0, 3.64, 6.69], [1.82, 5.46, 6.76], [-1.82, 1.82, 9.24], [-0.0, 3.64, 9.24], [0.0, 3.64, 11.82], [1.82, 5.46, 11.82], [1.82, 5.46, 14.39], [0.0, 3.64, 14.39], [0.0, 3.64, 16.97], [-1.82, 1.82, 16.97], [1.82, 5.45, 19.51], [-0.01, 3.64, 19.57], [-0.0, 3.63, 22.27], [1.71, 5.52, 22.51], [3.52, 3.53, 34.27], [0.48, 2.92, 34.1], [1.7, 1.71, 31.96], [2.31, 4.74, 32.04], [3.52, 3.53, 29.65], [0.49, 2.93, 29.65], [1.67, 1.67, 27.48], [2.24, 4.81, 27.36], [3.44, 3.45, 25.42], [0.53, 2.74, 25.26], [1.1, 5.96, 34.27], [-1.94, 5.35, 34.1], [-0.73, 4.14, 31.96], [-0.12, 7.17, 32.04], [1.1, 5.96, 29.65], [-1.94, 5.35, 29.65], [-0.73, 4.19, 27.24], [-0.09, 7.2, 27.21], [1.3, 5.92, 24.77], [-2.05, 5.23, 24.93], [-1.33, 8.39, 34.27], [-4.37, 7.77, 34.1], [-3.15, 6.57, 31.96], [-2.55, 9.6, 32.04], [-1.33, 8.39, 29.65], [-4.37, 7.78, 29.65], [-3.09, 6.55, 27.24], [-2.48, 9.53, 27.36], [-1.37, 8.59, 24.77], [-4.54, 7.83, 25.25]], "relaxed_positions_A": [[-0.0, 7.28, 6.69], [-1.82, 5.46, 6.76], [-1.82, 5.46, 9.24], [-0.0, 7.28, 9.24], [-3.64, 3.64, 11.82], [-1.82, 5.46, 11.82], [-1.82, 5.46, 14.39], [-3.64, 3.64, 14.39], [-3.64, 3.64, 16.97], [-1.82, 5.46, 16.97], [-1.82, 5.46, 19.53], [-3.64, 3.65, 19.52], [-3.63, 3.65, 21.96], [-1.8, 5.48, 21.94], [-3.64, 7.28, 6.69], [-1.82, 9.1, 6.76], [-5.46, 5.46, 9.24], [-3.64, 7.28, 9.24], [-3.64, 7.28, 11.82], [-1.82, 9.1, 11.82], [-1.82, 9.1, 14.39], [-3.64, 7.28, 14.39], [-3.64, 7.28, 16.97], [-5.46, 5.46, 16.97], [-1.83, 9.11, 19.54], [-3.64, 7.27, 19.54], [-3.69, 7.3, 22.26], [-1.78, 9.01, 22.41], [3.64, 3.64, 6.69], [-5.46, 9.1, 6.76], [1.82, 1.82, 9.24], [3.64, 3.64, 9.24], [0.0, 0.0, 11.82], [-5.46, 9.1, 11.82], [-5.46, 9.1, 14.39], [0.0, 0.0, 14.39], [0.0, 0.0, 16.97], [-5.46, 9.1, 16.97], [1.82, 1.82, 19.51], [-7.28, 7.29, 19.58], [-7.27, 7.3, 22.12], [-5.45, 9.11, 21.85], [-0.0, 3.64, 6.69], [1.82, 5.46, 6.76], [-1.82, 1.82, 9.24], [-0.0, 3.64, 9.24], [0.0, 3.64, 11.82], [1.82, 5.46, 11.82], [1.82, 5.46, 14.39], [0.0, 3.64, 14.39], [0.0, 3.64, 16.97], [-1.82, 1.82, 16.97], [1.82, 5.45, 19.54], [-0.01, 3.64, 19.54], [0.02, 3.59, 22.26], [1.73, 5.5, 22.41], [3.58, 3.58, 34.47], [0.53, 2.97, 34.29], [1.75, 1.76, 32.15], [2.36, 4.79, 32.23], [3.57, 3.58, 29.84], [0.54, 2.97, 29.84], [1.7, 1.7, 27.61], [2.26, 4.84, 27.48], [3.47, 3.47, 25.47], [0.53, 2.76, 25.3], [1.15, 6.0, 34.47], [-1.89, 5.39, 34.29], [-0.67, 4.18, 32.15], [-0.07, 7.22, 32.23], [1.15, 6.01, 29.84], [-1.89, 5.4, 29.84], [-0.7, 4.21, 27.34], [-0.07, 7.22, 27.35], [1.32, 5.91, 24.79], [-2.19, 5.09, 24.95], [-1.28, 8.43, 34.47], [-4.32, 7.82, 34.29], [-3.1, 6.61, 32.15], [-2.5, 9.64, 32.23], [-1.28, 8.43, 29.84], [-4.31, 7.83, 29.84], [-3.08, 6.58, 27.34], [-2.44, 9.54, 27.48], [-1.38, 8.6, 24.79], [-4.53, 7.82, 25.3]], "largest_force_eV_per_A": 0.072}, "notes_on_the_results": {"warnings": ["The 4f electrons of Sm are held in the core, as for a trivalent atom. The earlier builds, which ran the first relaxations and any first HSE06 run, had pslibrary's PAW files with an added f projector that was set by agreement with VASP."]}, "run_times": ["structure search with the learned potential PET-MAD and D3 (86 atoms): 72 s on 16 vCPUs (AMD EPYC).", "r²SCAN+rVV10 potentials and edges of a bulk crystal in our DFT code (2 atoms): 6 s on 16 vCPUs (Intel Xeon).", "HSE06 band edges of a bulk crystal in our DFT code (2 atoms): 6 s on 16 vCPUs (Intel Xeon).", "r²SCAN+rVV10 relaxation of a slab in our DFT code (86 atoms): 1,306 s on 16 vCPUs (Intel Xeon).", "r²SCAN+rVV10 single point of a slab in our DFT code (86 atoms): 1,629 s on 16 vCPUs (Intel Xeon).", "r²SCAN+rVV10 relaxation of a slab in our DFT code, 2 runs (30 to 56 atoms): 89 to 199 s each on 16 vCPUs (Intel Xeon).", "r²SCAN+rVV10 single point of a slab in our DFT code, 2 runs (30 to 56 atoms): 56 to 107 s each on 16 vCPUs (Intel Xeon).", "r²SCAN+rVV10 single point of a slab in our DFT code, 2 runs (86 atoms): 375 to 452 s each on 16 vCPUs (Intel Xeon).", "r²SCAN+rVV10 single point of a slab in our DFT code, 2 runs (30 to 56 atoms): 104 to 115 s each on 8 vCPUs (AMD EPYC, Intel Xeon).", "potentials and band edges of a bulk crystal in our DFT code, in r²SCAN+rVV10 (2 atoms): 6 s on 16 vCPUs (Intel Xeon).", "r²SCAN+rVV10 relaxation of a slab in our DFT code (86 atoms): 419 s on 16 vCPUs (Intel Xeon).", "HSE06 band edges of SrO, at listed points and over the zone, in our DFT code (2 atoms): 7 s on 16 vCPUs (Intel Xeon)."]}